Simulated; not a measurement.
{"series": "Pairs of Mg on a site of Si with a defect on a site of Si in 4H-SiC, at the charge 0", "what_changes": "the partner", "about": "These values are gathered from the members' own records, and the series may have further members that aren't given here. A pair of members is compared in the methods that have both. The methods disagree on it if two put it in opposite orders, each by more than any stated margin, and it's otherwise too close to tell if one is within that margin. Signs are counted likewise. A percentage is null where the mean size is within the margin. Agreement between methods doesn't show that they're right.", "quantities": [{"quantity": "the relaxation volume, in Å³", "methods_and_checks": ["Plane-wave PAW DFT, from supercells' stresses, with each method on its own lattice. Against measurements, and as a share of their mean size, HSE06 missed the volumes of 12 dopants in Si, Ge, GaAs and diamond by 20% on average, the pressure shifts of 16 levels in Si, Ge, GaAs and InP by 19%, and the traceless dipoles of 6 defects in Si and diamond by 26%, with every clear sign right. Most of those levels' shifts are largely the band's own. No other host was checked, and so no oxide or nitride."], "members": [{"member": "Al on a site of Si", "HSE06": 11.1, "DD-r²SCAN": 11.0, "r²SCAN": 10.9}, {"member": "As on a site of Si", "HSE06": 9.3, "DD-r²SCAN": 9.3, "r²SCAN": 9.4}, {"member": "B on a site of Si", "HSE06": 0.8, "DD-r²SCAN": 0.9, "r²SCAN": 0.8}, {"member": "Be on a site of Si", "HSE06": 5.8, "DD-r²SCAN": 6.4, "r²SCAN": 5.8, "HSEsol": 5.1}, {"member": "C on a site of Si", "HSE06": 2.7, "DD-r²SCAN": 2.8, "r²SCAN": 2.6}, {"member": "Ga on a site of Si", "HSE06": 11.9, "DD-r²SCAN": 11.7, "r²SCAN": 11.5}, {"member": "Mg on a site of Si", "HSE06": 15.0, "DD-r²SCAN": 15.0, "r²SCAN": 14.7}, {"member": "P on a site of Si", "HSE06": 4.7, "DD-r²SCAN": 4.8, "r²SCAN": 4.7}, {"member": "Sc on a site of Si", "HSE06": 16.9, "DD-r²SCAN": 16.9, "r²SCAN": 16.7}, {"member": "Ti on a site of Si", "HSE06": 12.8, "DD-r²SCAN": 12.8, "r²SCAN": 12.8}, {"member": "vanadium on a site of Si", "HSE06": 9.3, "DD-r²SCAN": 9.4, "r²SCAN": 9.5}], "agreement": {"margin": 0.7, "all methods": {"on_each_member's_sign": {"agree": 11, "disagree": 0}, "on_each_pair's_order": {"agree": 53, "disagree": 0, "too_close_to_tell": 2}}, "DD-r²SCAN against HSE06": {"on_each_member's_sign": {"agree": 11, "disagree": 0}, "on_each_pair's_order": {"agree": 53, "disagree": 0, "too_close_to_tell": 2}, "mean_difference": 0.0636, "mean_absolute_difference_as_percent_of_the_mean_size": 1.3, "mean_absolute_difference_in_changes_between_members_as_percent_of_their_mean_size": 3.2}, "r²SCAN against HSE06": {"on_each_member's_sign": {"agree": 11, "disagree": 0}, "on_each_pair's_order": {"agree": 53, "disagree": 0, "too_close_to_tell": 2}, "mean_difference": -0.0818, "mean_absolute_difference_as_percent_of_the_mean_size": 1.5, "mean_absolute_difference_in_changes_between_members_as_percent_of_their_mean_size": 3.4}}}]}